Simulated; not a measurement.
{"series": "Diffusion of Mo in place of Al, with one Al vacancy, along grain boundaries of CoAl (CsCl type)", "what_changes": "the boundary", "about": "These values are gathered from the members' own records, and the series may have further members that aren't given here. A pair of members is compared in the methods that have both. The methods disagree on it if two put it in opposite orders, each by more than any stated margin, and it's otherwise too close to tell if one is within that margin. Signs are counted likewise. A percentage is null where the mean size is within the margin. Agreement between methods doesn't show that they're right.", "quantities": [{"quantity": "migration barrier in the easiest direction, in eV", "methods_and_checks": ["Each migration barrier counts from the lowest state in its own cell, so a boundary that binds the mover can have a higher one than the crystal and still carry more. A migration barrier leaves out the cost of forming the defect. Antisites weren't sought beside a guest, while one of the host's own defects stands for any small group that was found with that atom less or more. Too few measurements could be compared to pass or fail our migration barriers in conducting compounds. The mean error of r²SCAN was 1.56 eV for 3 loosely measured activation energies of guests in films of TiN (205% of their size, with all of ours too high). Such measurements disagree widely, and a film may have open gaps between its grains."], "members": [{"member": "Σ3 (112)[1-10] symmetric tilt boundary"}, {"member": "Σ5 (310)[001] symmetric tilt boundary"}]}, {"quantity": "segregation energy of the lowest state, in eV (negative where it's bound)", "methods_and_checks": ["Each migration barrier counts from the lowest state in its own cell, so a boundary that binds the mover can have a higher one than the crystal and still carry more. A migration barrier leaves out the cost of forming the defect. Antisites weren't sought beside a guest, while one of the host's own defects stands for any small group that was found with that atom less or more. Too few measurements could be compared to pass or fail our migration barriers in conducting compounds. The mean error of r²SCAN was 1.56 eV for 3 loosely measured activation energies of guests in films of TiN (205% of their size, with all of ours too high). Such measurements disagree widely, and a film may have open gaps between its grains. "], "members": [{"member": "Σ3 (112)[1-10] symmetric tilt boundary"}, {"member": "Σ5 (310)[001] symmetric tilt boundary"}]}, {"quantity": "migration barrier in the easiest direction less the perfect crystal's, in eV", "methods_and_checks": ["Each migration barrier counts from the lowest state in its own cell, so a boundary that binds the mover can have a higher one than the crystal and still carry more. A migration barrier leaves out the cost of forming the defect. Antisites weren't sought beside a guest, while one of the host's own defects stands for any small group that was found with that atom less or more. Too few measurements could be compared to pass or fail our migration barriers in conducting compounds. The mean error of r²SCAN was 1.56 eV for 3 loosely measured activation energies of guests in films of TiN (205% of their size, with all of ours too high). Such measurements disagree widely, and a film may have open gaps between its grains."], "members": [{"member": "Σ3 (112)[1-10] symmetric tilt boundary"}, {"member": "Σ5 (310)[001] symmetric tilt boundary"}]}, {"quantity": "activation energy of that mover's dilute flux in the easiest direction less the perfect crystal's, in eV (with the segregation energy counted)", "methods_and_checks": ["Each migration barrier counts from the lowest state in its own cell, so a boundary that binds the mover can have a higher one than the crystal and still carry more. A migration barrier leaves out the cost of forming the defect. Antisites weren't sought beside a guest, while one of the host's own defects stands for any small group that was found with that atom less or more. Too few measurements could be compared to pass or fail our migration barriers in conducting compounds. The mean error of r²SCAN was 1.56 eV for 3 loosely measured activation energies of guests in films of TiN (205% of their size, with all of ours too high). Such measurements disagree widely, and a film may have open gaps between its grains. "], "members": [{"member": "Σ3 (112)[1-10] symmetric tilt boundary"}, {"member": "Σ5 (310)[001] symmetric tilt boundary"}]}]}